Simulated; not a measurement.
{"formula": "W7Mn", "space_group": "R-3m", "property": "orbital make-up of the electronic states", "method": {"name": "r²SCAN, with Löwdin's projections of the states", "program": "our DFT code", "known_error": "In our tests on 61 crystals, our DFT code and VASP agreed within 0.05 eV on a centre and 1 point on a share nine times in ten, but another choice of orbitals often changes a share by 10 to 60% of itself, and typically moves a centre by 0.1 eV, or by 0.3 for an early metal's d and 0.7 for a metal's p."}, "notes": ["Our DFT code projects the states on free atoms' orbitals, made orthogonal by Löwdin's method, and our own script averages over energy, so counts and shares are approximate.", "A shell's centre is the mean energy of the middle 80% of its filled states, over all its element's atoms, and its marks are the means around their 10% and 90% points. Its count includes its share of the bonds, so a formally empty shell has one too.", "Energies are from the Fermi level, and states are counted down to −12 eV, or −17 for W 5d. A shell may have gaps between its marks, so its centre is a mean and needn't be a level. Weight in a distant band can pull a mark far out, and the centre too.", "Densities of states are of both spins, and are converged to about 5%, except beside narrow peaks and in dips. Those at the Fermi level are averaged over about 0.1 eV, so beside a steep edge they take in its tail.", "The rest of the states lies in shells that aren't named, such as most elements' outer s, or in no orbital, as between the atoms. Most metals' empty p shells aren't projected on, so their neighbours' counts and shares take in part of that weight.", "These states are calculated without spin–orbit coupling, which would split W 5d.", "The remaining notes are on the crystal's structure and ground state.", "r²SCAN can give a metal moments that are too large, or that the real one lacks, and can choose the wrong order."], "values": {"filled_shells": {"W 5d": {"electrons_per_atom": 5.0, "centre_eV": -2.98, "lower_mark_eV": -5.2, "upper_mark_eV": -1.0}, "Mn 3d": {"electrons_per_atom": 5.7, "centre_eV": -2.4, "lower_mark_eV": -4.3, "upper_mark_eV": -0.6}}, "states_at_the_fermi_level_per_eV_per_atom": 0.48, "mean_states_per_eV_per_atom_in_ranges_from_the_fermi_level": {"−1.5 to 0 eV": 0.74, "−0.3 to 0 eV": 0.61, "0 to 0.3 eV": 0.51, "0 to 1.5 eV": 0.57}, "shares_at_the_fermi_level_percent": {"W 5d": 67, "Mn 3d": 16, "the rest": 17}, "states_at_the_fermi_level_per_eV_per_atom_of_its_element": {"W 5d": 0.37, "Mn 3d": 0.64}}, "structure": {"cell": {"a": 8.899, "c": 10.901}, "sites": [["W", "6c", 0, 0, 0.1257], ["W", "18h", 0.1666, 0.8334, 0.9585], ["W", "18h", 0.1671, 0.8329, 0.2082], ["Mn", "6c", 0, 0, 0.3731]], "relaxed_in": "r²SCAN", "starting_structure": "a guess, made by putting other elements into a known structure and scaling its cell"}, "ground_state": {"method": "r²SCAN", "program": "our DFT code", "energy_above_hull_meV_per_atom": 82, "magnetic_order": "antiferromagnetic"}, "notes_on_the_results": {"notes": ["Within 1.5 eV of the Fermi level the density of states, per eV and atom and averaged over about 0.1 eV, is highest (0.92) at −1.10 eV. Within 1.5 eV of the Fermi level it is lowest (0.43) at +0.35 eV."]}, "run_times": {"this_property": ["Our DFT code, r²SCAN single point with density of states (32 atoms, 5×5×5 k-mesh, 9×9×9 k-mesh for the density of states, spin-polarised): 4.0 min on 16 vCPUs (Intel Xeon)."]}}